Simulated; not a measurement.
{"series": "Thermal ALD on PtSi(011) with SiHCl3 and then H2", "what_changes": "the metal's precursor", "about": "These values are gathered from the members' own records, and the series may have further members that aren't given here. A pair of members is compared in the methods that have both. The methods disagree on it if two put it in opposite orders, each by more than any stated margin, and it's otherwise too close to tell if one is within that margin. Signs are counted likewise. A percentage is null where the mean size is within the margin. Agreement between methods doesn't show that they're right.", "quantities": [{"quantity": "the lowest temperature at which the precursor by itself goes on depositing its metal, or a carbide, nitride, oxide or phosphide of it, in K", "methods_and_checks": ["Our own mean-field simulations of thermal ALD on one face of the film, every 25 °C from 50 to 650 °C, with rate constants from plane-wave DFT: rev-vdW-DF2's structures and vibrations, and each functional's single points. Doses are 10 Pa of the precursor for 2 s and 100 Pa of each co-reactant for 10 s. optB88-vdW is close kin to rev-vdW-DF2, and RPBE has no dispersion, which can give a molecule a false barrier to landing. The model has only the film's own surface and buries free carbon only where a quantity says so, so it can miss the decomposition that ends a real window. It assumes that by-products never return, so that an uphill cycle can run, that a dose of Si or B limits itself, and that just one layer of a compound film can react in a cycle, and mixes freely. It also assumes that H and a co-reactant's own species don't crowd the precursor's, though in DFT's layers they do. Many windows rest on that, so a note gives rev-vdW-DF2's value with shared crowding where it differs. Each cycle has its own list of steps, whose choice can change a carbon-bearing precursor's growth hundreds of times, and decide whether there is any. A full layer can jam, since a step's products need their whole size in it, which can give a false lack of growth. Growth can be very sensitive to those sizes: making one residue 7% smaller cut one cycle's a hundredfold, and giving fragments that differ only in H their own sizes, in place of one, moved some onsets by over 200 K, in several functionals alike. Growth counts as the film's where it's near its composition, the precursor doesn't go on depositing with its residues, and no one foreign solid stays favoured, with over one atom a nm² of its foreign elements on the face, through all the doses (in unlimited growth, the precursor's) of the last cycle, or of most of the last ones where they swing. One usually is after some dose, so a real film may be impure. Growth doesn't count as self-limited where a longer dose of the precursor, or of a co-reactant with Al or Zn, was found to raise the deposit steeply, to several layers. All four functionals put every checked deposition from a halide, a carbonyl or RuO4 too far uphill, by about half of its enthalpy's mean size, so a lack of growth, or etching, may be false even where they agree. This model missed our pass mark against published processes (70% of each outcome right, and temperatures within 50 K, better than guessing their median and 75% in order). So did an earlier version, whose cases guided its changes. It ran at its own doses, on flat faces, and is fitted to no case, but wasn't built blind to any. Growth counted, self-limited or not, at any temperature that the paper tried, unless one foreign solid stayed favoured. The figures are rev-vdW-DF2's. Its new cases are too few for a pass. Of 6 processes that grew the metal, it grew it in 3, but all of those are just old cases with one more dose. In 6 that grew an oxide or a nitride, it grew no metal, but nothing else either. For 7 precursors, its temperatures of decomposition were a mean 219 K from the published ones (42% of the absolute temperature; +162 K with its sign), or 120 K (23%; +40 K) if their carbon can become graphite, against 85 K for guessing their median. Many of the published ones are only upper bounds, and one is disputed. On the old cases, which are no test of the changes, it grew the metal in 19 of the 24 that did (RPBE in 4, and rev-vdW-DF2 in 2 if every adsorbate crowds every other), and wrongly in 3 of the 11 that didn't. It was off by 78 K (16%; +58 K) in 18 lowest reported temperatures of growth, against 47 K for guessing, and by 267 K (50%; +255 K) in 8 of decomposition, or 126 K (24%; +37 K) with graphite, against 86 K. Temperatures outside 50 to 650 °C count as those ends, and without graphite 9 of the 15 precursors didn't decompose below 650 °C. Most of the processes that grew the metal burn the ligands of Ru, Rh or Ir, and none confirms the model's growth from a chloride, or of a silicide or an aluminide. The model also missed our pass mark on published processes for Co, Cu, Ni, Pt, W and four nitrides, with no silicide or aluminide among them. They were listed beforehand, but the model was then changed after runs on closely related cycles, and a few weren't calculated. In rev-vdW-DF2 it grew the metal in 13 of 15 that did (7 if every adsorbate crowds every other, and 4 in RPBE), though two of those were only a Cu precursor's own decomposition. The count stayed at 13 until more of nitrogen's steps were added, which made it 14, but that came after these results had been seen, so the gain is no test. It grew the metal in just 2 of 12 more that had been set aside as poorer tests. It grew a conducting nitride in 2 of 10 that did, and only from 450 °C. Of 28 that gave an oxide, another nitride or nothing, it wrongly grew the conductor in 11 (4 with that crowding), and nothing in 14. With O₂ or O₃ as the only co-reactant, all 12 processes of Co, Cu, Ni and W really gave oxides, but it gave the metal in 7. It was off by a mean 122 K (23% of the absolute temperature; +89 K with its sign) in 11 lowest reported temperatures of growth, most of all on the nitrides, against 79 K for guessing their median. In 11 temperatures of decomposition, many only bounds and none on Cu or Ni, it was off by 264 K (51%; +264 K), or 135 K (26%; +84 K) with graphite, against 66 K. Those figures count as 650 °C the 2 that didn't grow below that, and the 7 that didn't decompose (1 with graphite)."], "members": [{"member": "Pt(CH2CHCH2)2", "note": "With shared crowding, 848 K. Any metal from the precursor by itself grows at this compound face's rates, though it would soon cover the face, so such growth may be false. The precursor's carbon has no sink in the model's main runs, so any that stays shuts the face, and limits the growth by assumption. A lack of deposition by the precursor alone, or a window's upper end, is therefore no sign that it's stable. In the other limit, if its carbon can also become graphite with no barrier, which may be too easy, the precursor alone first goes on depositing at 450 °C in rev-vdW-DF2. Only bare C atoms and chains become graphite, so any other fragments can jam the face, and delay that by over 100 K. Near or below the simulated amounts of Pt*, DFT's layers rebuild the face or react, so their saturation is unsure, and a real face may go on reacting.", "rev-vdW-DF2": 723.0, "RPBE": 773.0}, {"member": "Pt(CH3)2(CO)2", "note": "Any metal from the precursor by itself grows at this compound face's rates, though it would soon cover the face, so such growth may be false. The precursor's carbon has no sink in the model's main runs, so any that stays shuts the face, and limits the growth by assumption. A lack of deposition by the precursor alone, or a window's upper end, is therefore no sign that it's stable. In the other limit, if its carbon can also become graphite with no barrier, which may be too easy, the precursor alone first goes on depositing at 275 °C in rev-vdW-DF2. Only bare C atoms and chains become graphite, so any other fragments can jam the face, and delay that by over 100 K. Near or below the simulated amounts of Pt*, DFT's layers rebuild the face or react, so their saturation is unsure, and a real face may go on reacting.", "rev-vdW-DF2": 548.0, "r²SCAN+rVV10": 548.0, "optB88-vdW": 548.0, "RPBE": 623.0}, {"member": "Pt(CH3)2(cod)", "note": "No temperature can be given in rev-vdW-DF2 and r²SCAN+rVV10. Any metal from the precursor by itself grows at this compound face's rates, though it would soon cover the face, so such growth may be false. The precursor's carbon has no sink in the model's main runs, so any that stays shuts the face, and limits the growth by assumption. A lack of deposition by the precursor alone, or a window's upper end, is therefore no sign that it's stable. In the other limit, if its carbon can also become graphite with no barrier, which may be too easy, the precursor alone first goes on depositing at 550 °C in rev-vdW-DF2. Only bare C atoms and chains become graphite, so any other fragments can jam the face, and delay that by over 100 K.", "optB88-vdW": 923.0, "RPBE": 873.0}, {"member": "Pt(CH3)3Cp", "note": "No temperature can be given in rev-vdW-DF2, r²SCAN+rVV10, optB88-vdW and RPBE. The precursor's carbon has no sink in the model's main runs, so any that stays shuts the face, and limits the growth by assumption. A lack of deposition by the precursor alone, or a window's upper end, is therefore no sign that it's stable. In the other limit, if its carbon can also become graphite with no barrier, which may be too easy, the precursor alone first goes on depositing at 650 °C in rev-vdW-DF2. Only bare C atoms and chains become graphite, so any other fragments can jam the face, and delay that by over 100 K. Near or below the simulated amounts of Pt*, DFT's layers rebuild the face or react, so their saturation is unsure, and a real face may go on reacting."}, {"member": "Pt(MeCp)(CH3)3", "note": "No temperature can be given in rev-vdW-DF2, r²SCAN+rVV10 and RPBE. Any metal from the precursor by itself grows at this compound face's rates, though it would soon cover the face, so such growth may be false. The precursor's carbon has no sink in the model's main runs, so any that stays shuts the face, and limits the growth by assumption. A lack of deposition by the precursor alone, or a window's upper end, is therefore no sign that it's stable. In the other limit, if its carbon can also become graphite with no barrier, which may be too easy, the precursor alone still stops up to 650 °C in rev-vdW-DF2. Other residues, or fragments that don't reach bare C, can still shut the face, so that is no sign of stability either. Near or below the simulated amounts of Pt*, DFT's layers rebuild the face or react, so their saturation is unsure, and a real face may go on reacting."}, {"member": "Pt(PF3)4", "note": "None up to 923 K in RPBE. With shared crowding, none. Any metal from the precursor by itself grows at this compound face's rates, though it would soon cover the face, so such growth may be false. Near or below the simulated amounts of Pt*, DFT's layers rebuild the face or react, so their saturation is unsure, and a real face may go on reacting.", "rev-vdW-DF2": 523.0, "r²SCAN+rVV10": 598.0, "optB88-vdW": 498.0}, {"member": "Pt(acac)2", "note": "No temperature can be given in rev-vdW-DF2, r²SCAN+rVV10, optB88-vdW and RPBE. The precursor's carbon has no sink in the model's main runs, so any that stays shuts the face, and limits the growth by assumption. A lack of deposition by the precursor alone, or a window's upper end, is therefore no sign that it's stable. In the other limit, if its carbon can also become graphite with no barrier, which may be too easy, the precursor alone still stops up to 650 °C in rev-vdW-DF2. Other residues, or fragments that don't reach bare C, can still shut the face, so that is no sign of stability either. Near or below the simulated amounts of Pt* and O*, DFT's layers rebuild the face or react, so their saturation is unsure, and a real face may go on reacting."}, {"member": "PtCl2(CO)2", "note": "Any metal from the precursor by itself grows at this compound face's rates, though it would soon cover the face, so such growth may be false. The precursor's carbon has no sink in the model's main runs, so any that stays shuts the face, and limits the growth by assumption. A lack of deposition by the precursor alone, or a window's upper end, is therefore no sign that it's stable. In the other limit, if its carbon can also become graphite with no barrier, which may be too easy, the precursor alone first goes on depositing at 450 °C in rev-vdW-DF2. Only bare C atoms and chains become graphite, so any other fragments can jam the face, and delay that by over 100 K. Near or below the simulated amounts of Pt*, DFT's layers rebuild the face or react, so their saturation is unsure, and a real face may go on reacting.", "rev-vdW-DF2": 723.0, "r²SCAN+rVV10": 798.0, "optB88-vdW": 723.0, "RPBE": 773.0}, {"member": "PtF6", "note": "None up to 923 K in rev-vdW-DF2, r²SCAN+rVV10, optB88-vdW and RPBE. PtF4 or PtF5 leaves as fast as its vapour pressure in the model allows at 50 to 75 °C in rev-vdW-DF2; 175 °C in r²SCAN+rVV10; 125 °C in optB88-vdW. That rate is an upper bound, and the pressure can be several powers of ten off, so any etching, onset or end of growth there is unsure. Near or below the simulated amounts of Pt* and F*, DFT's layers rebuild the face or react, so their saturation is unsure, and a real face may go on reacting."}]}, {"quantity": "the lowest temperature at which one dose of the precursor by itself leaves a C atom a nm² in broken ligands, in K", "methods_and_checks": ["Our own mean-field simulations of thermal ALD on one face of the film, every 25 °C from 50 to 650 °C, with rate constants from plane-wave DFT: rev-vdW-DF2's structures and vibrations, and each functional's single points. Doses are 10 Pa of the precursor for 2 s and 100 Pa of each co-reactant for 10 s. optB88-vdW is close kin to rev-vdW-DF2, and RPBE has no dispersion, which can give a molecule a false barrier to landing. The model has only the film's own surface and buries free carbon only where a quantity says so, so it can miss the decomposition that ends a real window. It assumes that by-products never return, so that an uphill cycle can run, that a dose of Si or B limits itself, and that just one layer of a compound film can react in a cycle, and mixes freely. It also assumes that H and a co-reactant's own species don't crowd the precursor's, though in DFT's layers they do. Many windows rest on that, so a note gives rev-vdW-DF2's value with shared crowding where it differs. Each cycle has its own list of steps, whose choice can change a carbon-bearing precursor's growth hundreds of times, and decide whether there is any. A full layer can jam, since a step's products need their whole size in it, which can give a false lack of growth. Growth can be very sensitive to those sizes: making one residue 7% smaller cut one cycle's a hundredfold, and giving fragments that differ only in H their own sizes, in place of one, moved some onsets by over 200 K, in several functionals alike. Growth counts as the film's where it's near its composition, the precursor doesn't go on depositing with its residues, and no one foreign solid stays favoured, with over one atom a nm² of its foreign elements on the face, through all the doses (in unlimited growth, the precursor's) of the last cycle, or of most of the last ones where they swing. One usually is after some dose, so a real film may be impure. Growth doesn't count as self-limited where a longer dose of the precursor, or of a co-reactant with Al or Zn, was found to raise the deposit steeply, to several layers. All four functionals put every checked deposition from a halide, a carbonyl or RuO4 too far uphill, by about half of its enthalpy's mean size, so a lack of growth, or etching, may be false even where they agree. This model missed our pass mark against published processes (70% of each outcome right, and temperatures within 50 K, better than guessing their median and 75% in order). So did an earlier version, whose cases guided its changes. It ran at its own doses, on flat faces, and is fitted to no case, but wasn't built blind to any. Growth counted, self-limited or not, at any temperature that the paper tried, unless one foreign solid stayed favoured. The figures are rev-vdW-DF2's. Its new cases are too few for a pass. Of 6 processes that grew the metal, it grew it in 3, but all of those are just old cases with one more dose. In 6 that grew an oxide or a nitride, it grew no metal, but nothing else either. For 7 precursors, its temperatures of decomposition were a mean 219 K from the published ones (42% of the absolute temperature; +162 K with its sign), or 120 K (23%; +40 K) if their carbon can become graphite, against 85 K for guessing their median. Many of the published ones are only upper bounds, and one is disputed. On the old cases, which are no test of the changes, it grew the metal in 19 of the 24 that did (RPBE in 4, and rev-vdW-DF2 in 2 if every adsorbate crowds every other), and wrongly in 3 of the 11 that didn't. It was off by 78 K (16%; +58 K) in 18 lowest reported temperatures of growth, against 47 K for guessing, and by 267 K (50%; +255 K) in 8 of decomposition, or 126 K (24%; +37 K) with graphite, against 86 K. Temperatures outside 50 to 650 °C count as those ends, and without graphite 9 of the 15 precursors didn't decompose below 650 °C. Most of the processes that grew the metal burn the ligands of Ru, Rh or Ir, and none confirms the model's growth from a chloride, or of a silicide or an aluminide. The model also missed our pass mark on published processes for Co, Cu, Ni, Pt, W and four nitrides, with no silicide or aluminide among them. They were listed beforehand, but the model was then changed after runs on closely related cycles, and a few weren't calculated. In rev-vdW-DF2 it grew the metal in 13 of 15 that did (7 if every adsorbate crowds every other, and 4 in RPBE), though two of those were only a Cu precursor's own decomposition. The count stayed at 13 until more of nitrogen's steps were added, which made it 14, but that came after these results had been seen, so the gain is no test. It grew the metal in just 2 of 12 more that had been set aside as poorer tests. It grew a conducting nitride in 2 of 10 that did, and only from 450 °C. Of 28 that gave an oxide, another nitride or nothing, it wrongly grew the conductor in 11 (4 with that crowding), and nothing in 14. With O₂ or O₃ as the only co-reactant, all 12 processes of Co, Cu, Ni and W really gave oxides, but it gave the metal in 7. It was off by a mean 122 K (23% of the absolute temperature; +89 K with its sign) in 11 lowest reported temperatures of growth, most of all on the nitrides, against 79 K for guessing their median. In 11 temperatures of decomposition, many only bounds and none on Cu or Ni, it was off by 264 K (51%; +264 K), or 135 K (26%; +84 K) with graphite, against 66 K. Those figures count as 650 °C the 2 that didn't grow below that, and the 7 that didn't decompose (1 with graphite)."], "members": [{"member": "Pt(CH2CHCH2)2", "note": "Perhaps lower in rev-vdW-DF2, r²SCAN+rVV10, optB88-vdW and RPBE. With shared crowding, 373 K. Any metal from the precursor by itself grows at this compound face's rates, though it would soon cover the face, so such growth may be false. The precursor's carbon has no sink in the model's main runs, so any that stays shuts the face, and limits the growth by assumption. A lack of deposition by the precursor alone, or a window's upper end, is therefore no sign that it's stable. In the other limit, if its carbon can also become graphite with no barrier, which may be too easy, the precursor alone first goes on depositing at 450 °C in rev-vdW-DF2. Only bare C atoms and chains become graphite, so any other fragments can jam the face, and delay that by over 100 K. Near or below the simulated amounts of Pt*, DFT's layers rebuild the face or react, so their saturation is unsure, and a real face may go on reacting.", "rev-vdW-DF2": 323.0, "r²SCAN+rVV10": 323.0, "optB88-vdW": 323.0, "RPBE": 323.0}, {"member": "Pt(CH3)2(CO)2", "note": "None up to 923 K in rev-vdW-DF2, r²SCAN+rVV10, optB88-vdW and RPBE. Any metal from the precursor by itself grows at this compound face's rates, though it would soon cover the face, so such growth may be false. The precursor's carbon has no sink in the model's main runs, so any that stays shuts the face, and limits the growth by assumption. A lack of deposition by the precursor alone, or a window's upper end, is therefore no sign that it's stable. In the other limit, if its carbon can also become graphite with no barrier, which may be too easy, the precursor alone first goes on depositing at 275 °C in rev-vdW-DF2. Only bare C atoms and chains become graphite, so any other fragments can jam the face, and delay that by over 100 K. Near or below the simulated amounts of Pt*, DFT's layers rebuild the face or react, so their saturation is unsure, and a real face may go on reacting."}, {"member": "Pt(CH3)2(cod)", "note": "Any metal from the precursor by itself grows at this compound face's rates, though it would soon cover the face, so such growth may be false. The precursor's carbon has no sink in the model's main runs, so any that stays shuts the face, and limits the growth by assumption. A lack of deposition by the precursor alone, or a window's upper end, is therefore no sign that it's stable. In the other limit, if its carbon can also become graphite with no barrier, which may be too easy, the precursor alone first goes on depositing at 550 °C in rev-vdW-DF2. Only bare C atoms and chains become graphite, so any other fragments can jam the face, and delay that by over 100 K.", "rev-vdW-DF2": 348.0, "r²SCAN+rVV10": 398.0, "optB88-vdW": 348.0, "RPBE": 548.0}, {"member": "Pt(CH3)3Cp", "note": "None up to 923 K in RPBE. Perhaps lower in optB88-vdW. With shared crowding, 448 K. The precursor's carbon has no sink in the model's main runs, so any that stays shuts the face, and limits the growth by assumption. A lack of deposition by the precursor alone, or a window's upper end, is therefore no sign that it's stable. In the other limit, if its carbon can also become graphite with no barrier, which may be too easy, the precursor alone first goes on depositing at 650 °C in rev-vdW-DF2. Only bare C atoms and chains become graphite, so any other fragments can jam the face, and delay that by over 100 K. Near or below the simulated amounts of Pt*, DFT's layers rebuild the face or react, so their saturation is unsure, and a real face may go on reacting.", "rev-vdW-DF2": 398.0, "r²SCAN+rVV10": 348.0, "optB88-vdW": 323.0}, {"member": "Pt(MeCp)(CH3)3", "note": "None up to 923 K in RPBE. Perhaps lower in rev-vdW-DF2, r²SCAN+rVV10 and optB88-vdW. With shared crowding, 348 K. Any metal from the precursor by itself grows at this compound face's rates, though it would soon cover the face, so such growth may be false. The precursor's carbon has no sink in the model's main runs, so any that stays shuts the face, and limits the growth by assumption. A lack of deposition by the precursor alone, or a window's upper end, is therefore no sign that it's stable. In the other limit, if its carbon can also become graphite with no barrier, which may be too easy, the precursor alone still stops up to 650 °C in rev-vdW-DF2. Other residues, or fragments that don't reach bare C, can still shut the face, so that is no sign of stability either. Near or below the simulated amounts of Pt*, DFT's layers rebuild the face or react, so their saturation is unsure, and a real face may go on reacting.", "rev-vdW-DF2": 323.0, "r²SCAN+rVV10": 323.0, "optB88-vdW": 323.0}, {"member": "Pt(acac)2", "note": "None up to 923 K in RPBE. Perhaps lower in rev-vdW-DF2, r²SCAN+rVV10 and optB88-vdW. The precursor's carbon has no sink in the model's main runs, so any that stays shuts the face, and limits the growth by assumption. A lack of deposition by the precursor alone, or a window's upper end, is therefore no sign that it's stable. In the other limit, if its carbon can also become graphite with no barrier, which may be too easy, the precursor alone still stops up to 650 °C in rev-vdW-DF2. Other residues, or fragments that don't reach bare C, can still shut the face, so that is no sign of stability either. Near or below the simulated amounts of Pt* and O*, DFT's layers rebuild the face or react, so their saturation is unsure, and a real face may go on reacting.", "rev-vdW-DF2": 323.0, "r²SCAN+rVV10": 323.0, "optB88-vdW": 323.0}, {"member": "PtCl2(CO)2", "note": "None up to 923 K in rev-vdW-DF2, r²SCAN+rVV10, optB88-vdW and RPBE. Any metal from the precursor by itself grows at this compound face's rates, though it would soon cover the face, so such growth may be false. The precursor's carbon has no sink in the model's main runs, so any that stays shuts the face, and limits the growth by assumption. A lack of deposition by the precursor alone, or a window's upper end, is therefore no sign that it's stable. In the other limit, if its carbon can also become graphite with no barrier, which may be too easy, the precursor alone first goes on depositing at 450 °C in rev-vdW-DF2. Only bare C atoms and chains become graphite, so any other fragments can jam the face, and delay that by over 100 K. Near or below the simulated amounts of Pt*, DFT's layers rebuild the face or react, so their saturation is unsure, and a real face may go on reacting."}], "agreement": {"margin": 25.0, "all methods but RPBE": {"on_each_member's_sign": {"agree": 5, "disagree": 0}, "on_each_pair's_order": {"agree": 0, "disagree": 1, "too_close_to_tell": 9}}, "all methods": {"on_each_member's_sign": {"agree": 5, "disagree": 0}, "on_each_pair's_order": {"agree": 0, "disagree": 1, "too_close_to_tell": 9}}, "r²SCAN+rVV10 against rev-vdW-DF2": {"on_each_member's_sign": {"agree": 5, "disagree": 0}, "on_each_pair's_order": {"agree": 0, "disagree": 1, "too_close_to_tell": 9}, "mean_difference": 0.0, "mean_absolute_difference_as_percent_of_the_mean_size": 5.8, "mean_absolute_difference_in_changes_between_members_as_percent_of_their_mean_size": 114.3}, "optB88-vdW against rev-vdW-DF2": {"on_each_member's_sign": {"agree": 5, "disagree": 0}, "on_each_pair's_order": {"agree": 0, "disagree": 0, "too_close_to_tell": 10}, "mean_difference": -15.0, "mean_absolute_difference_as_percent_of_the_mean_size": 4.4, "mean_absolute_difference_in_changes_between_members_as_percent_of_their_mean_size": 85.7}, "RPBE against rev-vdW-DF2": {"on_each_member's_sign": {"agree": 2, "disagree": 0}, "on_each_pair's_order": {"agree": 0, "disagree": 0, "too_close_to_tell": 1}, "mean_difference": 100.0, "mean_absolute_difference_as_percent_of_the_mean_size": 29.8, "mean_absolute_difference_in_changes_between_members_as_percent_of_their_mean_size": null}}}, {"quantity": "the lowest temperature at which the precursor by itself goes on depositing if its carbon can also become graphite with no barrier, in K", "methods_and_checks": ["Our own mean-field simulations of thermal ALD on one face of the film, every 25 °C from 50 to 650 °C, with rate constants from plane-wave DFT: rev-vdW-DF2's structures and vibrations, and each functional's single points. Doses are 10 Pa of the precursor for 2 s and 100 Pa of each co-reactant for 10 s. optB88-vdW is close kin to rev-vdW-DF2, and RPBE has no dispersion, which can give a molecule a false barrier to landing. The model has only the film's own surface and buries free carbon only where a quantity says so, so it can miss the decomposition that ends a real window. It assumes that by-products never return, so that an uphill cycle can run, that a dose of Si or B limits itself, and that just one layer of a compound film can react in a cycle, and mixes freely. It also assumes that H and a co-reactant's own species don't crowd the precursor's, though in DFT's layers they do. Many windows rest on that, so a note gives rev-vdW-DF2's value with shared crowding where it differs. Each cycle has its own list of steps, whose choice can change a carbon-bearing precursor's growth hundreds of times, and decide whether there is any. A full layer can jam, since a step's products need their whole size in it, which can give a false lack of growth. Growth can be very sensitive to those sizes: making one residue 7% smaller cut one cycle's a hundredfold, and giving fragments that differ only in H their own sizes, in place of one, moved some onsets by over 200 K, in several functionals alike. Growth counts as the film's where it's near its composition, the precursor doesn't go on depositing with its residues, and no one foreign solid stays favoured, with over one atom a nm² of its foreign elements on the face, through all the doses (in unlimited growth, the precursor's) of the last cycle, or of most of the last ones where they swing. One usually is after some dose, so a real film may be impure. Growth doesn't count as self-limited where a longer dose of the precursor, or of a co-reactant with Al or Zn, was found to raise the deposit steeply, to several layers. All four functionals put every checked deposition from a halide, a carbonyl or RuO4 too far uphill, by about half of its enthalpy's mean size, so a lack of growth, or etching, may be false even where they agree. This model missed our pass mark against published processes (70% of each outcome right, and temperatures within 50 K, better than guessing their median and 75% in order). So did an earlier version, whose cases guided its changes. It ran at its own doses, on flat faces, and is fitted to no case, but wasn't built blind to any. Growth counted, self-limited or not, at any temperature that the paper tried, unless one foreign solid stayed favoured. The figures are rev-vdW-DF2's. Its new cases are too few for a pass. Of 6 processes that grew the metal, it grew it in 3, but all of those are just old cases with one more dose. In 6 that grew an oxide or a nitride, it grew no metal, but nothing else either. For 7 precursors, its temperatures of decomposition were a mean 219 K from the published ones (42% of the absolute temperature; +162 K with its sign), or 120 K (23%; +40 K) if their carbon can become graphite, against 85 K for guessing their median. Many of the published ones are only upper bounds, and one is disputed. On the old cases, which are no test of the changes, it grew the metal in 19 of the 24 that did (RPBE in 4, and rev-vdW-DF2 in 2 if every adsorbate crowds every other), and wrongly in 3 of the 11 that didn't. It was off by 78 K (16%; +58 K) in 18 lowest reported temperatures of growth, against 47 K for guessing, and by 267 K (50%; +255 K) in 8 of decomposition, or 126 K (24%; +37 K) with graphite, against 86 K. Temperatures outside 50 to 650 °C count as those ends, and without graphite 9 of the 15 precursors didn't decompose below 650 °C. Most of the processes that grew the metal burn the ligands of Ru, Rh or Ir, and none confirms the model's growth from a chloride, or of a silicide or an aluminide. The model also missed our pass mark on published processes for Co, Cu, Ni, Pt, W and four nitrides, with no silicide or aluminide among them. They were listed beforehand, but the model was then changed after runs on closely related cycles, and a few weren't calculated. In rev-vdW-DF2 it grew the metal in 13 of 15 that did (7 if every adsorbate crowds every other, and 4 in RPBE), though two of those were only a Cu precursor's own decomposition. The count stayed at 13 until more of nitrogen's steps were added, which made it 14, but that came after these results had been seen, so the gain is no test. It grew the metal in just 2 of 12 more that had been set aside as poorer tests. It grew a conducting nitride in 2 of 10 that did, and only from 450 °C. Of 28 that gave an oxide, another nitride or nothing, it wrongly grew the conductor in 11 (4 with that crowding), and nothing in 14. With O₂ or O₃ as the only co-reactant, all 12 processes of Co, Cu, Ni and W really gave oxides, but it gave the metal in 7. It was off by a mean 122 K (23% of the absolute temperature; +89 K with its sign) in 11 lowest reported temperatures of growth, most of all on the nitrides, against 79 K for guessing their median. In 11 temperatures of decomposition, many only bounds and none on Cu or Ni, it was off by 264 K (51%; +264 K), or 135 K (26%; +84 K) with graphite, against 66 K. Those figures count as 650 °C the 2 that didn't grow below that, and the 7 that didn't decompose (1 with graphite)."], "members": [{"member": "Pt(CH2CHCH2)2", "note": "With shared crowding, 823 K. Any metal from the precursor by itself grows at this compound face's rates, though it would soon cover the face, so such growth may be false. The precursor's carbon has no sink in the model's main runs, so any that stays shuts the face, and limits the growth by assumption. A lack of deposition by the precursor alone, or a window's upper end, is therefore no sign that it's stable. In the other limit, if its carbon can also become graphite with no barrier, which may be too easy, the precursor alone first goes on depositing at 450 °C in rev-vdW-DF2. Only bare C atoms and chains become graphite, so any other fragments can jam the face, and delay that by over 100 K. Near or below the simulated amounts of Pt*, DFT's layers rebuild the face or react, so their saturation is unsure, and a real face may go on reacting.", "rev-vdW-DF2": 723.0, "RPBE": 773.0}, {"member": "Pt(CH3)2(CO)2", "note": "Any metal from the precursor by itself grows at this compound face's rates, though it would soon cover the face, so such growth may be false. The precursor's carbon has no sink in the model's main runs, so any that stays shuts the face, and limits the growth by assumption. A lack of deposition by the precursor alone, or a window's upper end, is therefore no sign that it's stable. In the other limit, if its carbon can also become graphite with no barrier, which may be too easy, the precursor alone first goes on depositing at 275 °C in rev-vdW-DF2. Only bare C atoms and chains become graphite, so any other fragments can jam the face, and delay that by over 100 K. Near or below the simulated amounts of Pt*, DFT's layers rebuild the face or react, so their saturation is unsure, and a real face may go on reacting.", "rev-vdW-DF2": 548.0, "r²SCAN+rVV10": 548.0, "optB88-vdW": 548.0, "RPBE": 623.0}, {"member": "Pt(CH3)2(cod)", "note": "With shared crowding, 923 K. Any metal from the precursor by itself grows at this compound face's rates, though it would soon cover the face, so such growth may be false. The precursor's carbon has no sink in the model's main runs, so any that stays shuts the face, and limits the growth by assumption. A lack of deposition by the precursor alone, or a window's upper end, is therefore no sign that it's stable. In the other limit, if its carbon can also become graphite with no barrier, which may be too easy, the precursor alone first goes on depositing at 550 °C in rev-vdW-DF2. Only bare C atoms and chains become graphite, so any other fragments can jam the face, and delay that by over 100 K.", "rev-vdW-DF2": 823.0, "r²SCAN+rVV10": 848.0, "optB88-vdW": 823.0, "RPBE": 873.0}, {"member": "Pt(CH3)3Cp", "note": "No temperature can be given in r²SCAN+rVV10 and RPBE. With shared crowding, none. The precursor's carbon has no sink in the model's main runs, so any that stays shuts the face, and limits the growth by assumption. A lack of deposition by the precursor alone, or a window's upper end, is therefore no sign that it's stable. In the other limit, if its carbon can also become graphite with no barrier, which may be too easy, the precursor alone first goes on depositing at 650 °C in rev-vdW-DF2. Only bare C atoms and chains become graphite, so any other fragments can jam the face, and delay that by over 100 K. Near or below the simulated amounts of Pt*, DFT's layers rebuild the face or react, so their saturation is unsure, and a real face may go on reacting.", "rev-vdW-DF2": 923.0, "optB88-vdW": 923.0}, {"member": "Pt(MeCp)(CH3)3", "note": "No temperature can be given in rev-vdW-DF2, r²SCAN+rVV10 and RPBE. Any metal from the precursor by itself grows at this compound face's rates, though it would soon cover the face, so such growth may be false. The precursor's carbon has no sink in the model's main runs, so any that stays shuts the face, and limits the growth by assumption. A lack of deposition by the precursor alone, or a window's upper end, is therefore no sign that it's stable. In the other limit, if its carbon can also become graphite with no barrier, which may be too easy, the precursor alone still stops up to 650 °C in rev-vdW-DF2. Other residues, or fragments that don't reach bare C, can still shut the face, so that is no sign of stability either. Near or below the simulated amounts of Pt*, DFT's layers rebuild the face or react, so their saturation is unsure, and a real face may go on reacting."}, {"member": "Pt(acac)2", "note": "No temperature can be given in rev-vdW-DF2, r²SCAN+rVV10, optB88-vdW and RPBE. The precursor's carbon has no sink in the model's main runs, so any that stays shuts the face, and limits the growth by assumption. A lack of deposition by the precursor alone, or a window's upper end, is therefore no sign that it's stable. In the other limit, if its carbon can also become graphite with no barrier, which may be too easy, the precursor alone still stops up to 650 °C in rev-vdW-DF2. Other residues, or fragments that don't reach bare C, can still shut the face, so that is no sign of stability either. Near or below the simulated amounts of Pt* and O*, DFT's layers rebuild the face or react, so their saturation is unsure, and a real face may go on reacting."}, {"member": "PtCl2(CO)2", "note": "Any metal from the precursor by itself grows at this compound face's rates, though it would soon cover the face, so such growth may be false. The precursor's carbon has no sink in the model's main runs, so any that stays shuts the face, and limits the growth by assumption. A lack of deposition by the precursor alone, or a window's upper end, is therefore no sign that it's stable. In the other limit, if its carbon can also become graphite with no barrier, which may be too easy, the precursor alone first goes on depositing at 450 °C in rev-vdW-DF2. Only bare C atoms and chains become graphite, so any other fragments can jam the face, and delay that by over 100 K. Near or below the simulated amounts of Pt*, DFT's layers rebuild the face or react, so their saturation is unsure, and a real face may go on reacting.", "rev-vdW-DF2": 723.0, "r²SCAN+rVV10": 798.0, "optB88-vdW": 723.0, "RPBE": 773.0}]}, {"quantity": "the width of the film's window of self-limited growth up to 400 °C, in K (25 for each temperature in it)", "methods_and_checks": ["Our own mean-field simulations of thermal ALD on one face of the film, every 25 °C from 50 to 650 °C, with rate constants from plane-wave DFT: rev-vdW-DF2's structures and vibrations, and each functional's single points. Doses are 10 Pa of the precursor for 2 s and 100 Pa of each co-reactant for 10 s. optB88-vdW is close kin to rev-vdW-DF2, and RPBE has no dispersion, which can give a molecule a false barrier to landing. The model has only the film's own surface and buries free carbon only where a quantity says so, so it can miss the decomposition that ends a real window. It assumes that by-products never return, so that an uphill cycle can run, that a dose of Si or B limits itself, and that just one layer of a compound film can react in a cycle, and mixes freely. It also assumes that H and a co-reactant's own species don't crowd the precursor's, though in DFT's layers they do. Many windows rest on that, so a note gives rev-vdW-DF2's value with shared crowding where it differs. Each cycle has its own list of steps, whose choice can change a carbon-bearing precursor's growth hundreds of times, and decide whether there is any. A full layer can jam, since a step's products need their whole size in it, which can give a false lack of growth. Growth can be very sensitive to those sizes: making one residue 7% smaller cut one cycle's a hundredfold, and giving fragments that differ only in H their own sizes, in place of one, moved some onsets by over 200 K, in several functionals alike. Growth counts as the film's where it's near its composition, the precursor doesn't go on depositing with its residues, and no one foreign solid stays favoured, with over one atom a nm² of its foreign elements on the face, through all the doses (in unlimited growth, the precursor's) of the last cycle, or of most of the last ones where they swing. One usually is after some dose, so a real film may be impure. Growth doesn't count as self-limited where a longer dose of the precursor, or of a co-reactant with Al or Zn, was found to raise the deposit steeply, to several layers. All four functionals put every checked deposition from a halide, a carbonyl or RuO4 too far uphill, by about half of its enthalpy's mean size, so a lack of growth, or etching, may be false even where they agree. This model missed our pass mark against published processes (70% of each outcome right, and temperatures within 50 K, better than guessing their median and 75% in order). So did an earlier version, whose cases guided its changes. It ran at its own doses, on flat faces, and is fitted to no case, but wasn't built blind to any. Growth counted, self-limited or not, at any temperature that the paper tried, unless one foreign solid stayed favoured. The figures are rev-vdW-DF2's. Its new cases are too few for a pass. Of 6 processes that grew the metal, it grew it in 3, but all of those are just old cases with one more dose. In 6 that grew an oxide or a nitride, it grew no metal, but nothing else either. For 7 precursors, its temperatures of decomposition were a mean 219 K from the published ones (42% of the absolute temperature; +162 K with its sign), or 120 K (23%; +40 K) if their carbon can become graphite, against 85 K for guessing their median. Many of the published ones are only upper bounds, and one is disputed. On the old cases, which are no test of the changes, it grew the metal in 19 of the 24 that did (RPBE in 4, and rev-vdW-DF2 in 2 if every adsorbate crowds every other), and wrongly in 3 of the 11 that didn't. It was off by 78 K (16%; +58 K) in 18 lowest reported temperatures of growth, against 47 K for guessing, and by 267 K (50%; +255 K) in 8 of decomposition, or 126 K (24%; +37 K) with graphite, against 86 K. Temperatures outside 50 to 650 °C count as those ends, and without graphite 9 of the 15 precursors didn't decompose below 650 °C. Most of the processes that grew the metal burn the ligands of Ru, Rh or Ir, and none confirms the model's growth from a chloride, or of a silicide or an aluminide. The model also missed our pass mark on published processes for Co, Cu, Ni, Pt, W and four nitrides, with no silicide or aluminide among them. They were listed beforehand, but the model was then changed after runs on closely related cycles, and a few weren't calculated. In rev-vdW-DF2 it grew the metal in 13 of 15 that did (7 if every adsorbate crowds every other, and 4 in RPBE), though two of those were only a Cu precursor's own decomposition. The count stayed at 13 until more of nitrogen's steps were added, which made it 14, but that came after these results had been seen, so the gain is no test. It grew the metal in just 2 of 12 more that had been set aside as poorer tests. It grew a conducting nitride in 2 of 10 that did, and only from 450 °C. Of 28 that gave an oxide, another nitride or nothing, it wrongly grew the conductor in 11 (4 with that crowding), and nothing in 14. With O₂ or O₃ as the only co-reactant, all 12 processes of Co, Cu, Ni and W really gave oxides, but it gave the metal in 7. It was off by a mean 122 K (23% of the absolute temperature; +89 K with its sign) in 11 lowest reported temperatures of growth, most of all on the nitrides, against 79 K for guessing their median. In 11 temperatures of decomposition, many only bounds and none on Cu or Ni, it was off by 264 K (51%; +264 K), or 135 K (26%; +84 K) with graphite, against 66 K. Those figures count as 650 °C the 2 that didn't grow below that, and the 7 that didn't decompose (1 with graphite)."], "members": [{"member": "Pt(CH2CHCH2)2", "note": "Any metal from the precursor by itself grows at this compound face's rates, though it would soon cover the face, so such growth may be false. The precursor's carbon has no sink in the model's main runs, so any that stays shuts the face, and limits the growth by assumption. A lack of deposition by the precursor alone, or a window's upper end, is therefore no sign that it's stable. In the other limit, if its carbon can also become graphite with no barrier, which may be too easy, the precursor alone first goes on depositing at 450 °C in rev-vdW-DF2. Only bare C atoms and chains become graphite, so any other fragments can jam the face, and delay that by over 100 K. At 225 °C in r²SCAN+rVV10, where no growth is given, Pt starts to deposit within 200 more cycles, though perhaps not as the pure film. A functional was run so long at one temperature at most, so growth may start late at others too. Near or below the simulated amounts of Pt*, DFT's layers rebuild the face or react, so their saturation is unsure, and a real face may go on reacting.", "rev-vdW-DF2": 0.0, "r²SCAN+rVV10": 0.0, "optB88-vdW": 0.0, "RPBE": 0.0}, {"member": "Pt(CH3)2(CO)2", "note": "Any metal from the precursor by itself grows at this compound face's rates, though it would soon cover the face, so such growth may be false. The precursor's carbon has no sink in the model's main runs, so any that stays shuts the face, and limits the growth by assumption. A lack of deposition by the precursor alone, or a window's upper end, is therefore no sign that it's stable. In the other limit, if its carbon can also become graphite with no barrier, which may be too easy, the precursor alone first goes on depositing at 275 °C in rev-vdW-DF2. Only bare C atoms and chains become graphite, so any other fragments can jam the face, and delay that by over 100 K. Near or below the simulated amounts of Pt*, DFT's layers rebuild the face or react, so their saturation is unsure, and a real face may go on reacting.", "rev-vdW-DF2": 0.0, "r²SCAN+rVV10": 0.0, "optB88-vdW": 0.0, "RPBE": 0.0}, {"member": "Pt(CH3)2(cod)", "note": "At 575 °C in RPBE the deposit's ratio of Si to Pt is over an eighth off 1, so some or all of it is another silicide or the metal, though it counts as PtSi. Any metal from the precursor by itself grows at this compound face's rates, though it would soon cover the face, so such growth may be false. The precursor's carbon has no sink in the model's main runs, so any that stays shuts the face, and limits the growth by assumption. A lack of deposition by the precursor alone, or a window's upper end, is therefore no sign that it's stable. In the other limit, if its carbon can also become graphite with no barrier, which may be too easy, the precursor alone first goes on depositing at 550 °C in rev-vdW-DF2. Only bare C atoms and chains become graphite, so any other fragments can jam the face, and delay that by over 100 K. ", "rev-vdW-DF2": 0.0, "r²SCAN+rVV10": 0.0, "optB88-vdW": 0.0, "RPBE": 0.0}, {"member": "Pt(CH3)3Cp", "note": "The precursor's carbon has no sink in the model's main runs, so any that stays shuts the face, and limits the growth by assumption. A lack of deposition by the precursor alone, or a window's upper end, is therefore no sign that it's stable. In the other limit, if its carbon can also become graphite with no barrier, which may be too easy, the precursor alone first goes on depositing at 650 °C in rev-vdW-DF2. Only bare C atoms and chains become graphite, so any other fragments can jam the face, and delay that by over 100 K. At 350 °C in rev-vdW-DF2, where no growth is given, Pt starts to deposit within 200 more cycles, though perhaps not as the pure film. A functional was run so long at one temperature at most, so growth may start late at others too. Near or below the simulated amounts of Pt*, DFT's layers rebuild the face or react, so their saturation is unsure, and a real face may go on reacting.", "rev-vdW-DF2": 0.0, "r²SCAN+rVV10": 0.0, "optB88-vdW": 0.0, "RPBE": 0.0}, {"member": "Pt(MeCp)(CH3)3", "note": "Any metal from the precursor by itself grows at this compound face's rates, though it would soon cover the face, so such growth may be false. The precursor's carbon has no sink in the model's main runs, so any that stays shuts the face, and limits the growth by assumption. A lack of deposition by the precursor alone, or a window's upper end, is therefore no sign that it's stable. In the other limit, if its carbon can also become graphite with no barrier, which may be too easy, the precursor alone still stops up to 650 °C in rev-vdW-DF2. Other residues, or fragments that don't reach bare C, can still shut the face, so that is no sign of stability either. At 375 °C in rev-vdW-DF2; 375 °C in optB88-vdW, where no growth is given, Pt starts to deposit within 200 more cycles, though perhaps not as the pure film. A functional was run so long at one temperature at most, so growth may start late at others too. Near or below the simulated amounts of Pt*, DFT's layers rebuild the face or react, so their saturation is unsure, and a real face may go on reacting.", "rev-vdW-DF2": 0.0, "r²SCAN+rVV10": 0.0, "optB88-vdW": 0.0, "RPBE": 0.0}, {"member": "Pt(PF3)4", "note": "Any metal from the precursor by itself grows at this compound face's rates, though it would soon cover the face, so such growth may be false. Growth counts as self-limited at 550 to 600 °C in rev-vdW-DF2; 500 to 625 °C in r²SCAN+rVV10; 375 to 650 °C in optB88-vdW, though it's unlimited at a lower temperature. Only thresholds tell the two apart, so it may still rise in step with the dose. Near or below the simulated amounts of Pt*, DFT's layers rebuild the face or react, so their saturation is unsure, and a real face may go on reacting.", "rev-vdW-DF2": 0.0, "r²SCAN+rVV10": 0.0, "optB88-vdW": 0.0, "RPBE": 0.0}, {"member": "Pt(acac)2", "note": "The precursor's carbon has no sink in the model's main runs, so any that stays shuts the face, and limits the growth by assumption. A lack of deposition by the precursor alone, or a window's upper end, is therefore no sign that it's stable. In the other limit, if its carbon can also become graphite with no barrier, which may be too easy, the precursor alone still stops up to 650 °C in rev-vdW-DF2. Other residues, or fragments that don't reach bare C, can still shut the face, so that is no sign of stability either. At 300 °C in rev-vdW-DF2, where no growth is given, Pt starts to deposit within 200 more cycles, though perhaps not as the pure film. A functional was run so long at one temperature at most, so growth may start late at others too. Near or below the simulated amounts of Pt* and O*, DFT's layers rebuild the face or react, so their saturation is unsure, and a real face may go on reacting.", "rev-vdW-DF2": 0.0, "r²SCAN+rVV10": 0.0, "optB88-vdW": 0.0, "RPBE": 0.0}, {"member": "PtCl2(CO)2", "note": "Any metal from the precursor by itself grows at this compound face's rates, though it would soon cover the face, so such growth may be false. The precursor's carbon has no sink in the model's main runs, so any that stays shuts the face, and limits the growth by assumption. A lack of deposition by the precursor alone, or a window's upper end, is therefore no sign that it's stable. In the other limit, if its carbon can also become graphite with no barrier, which may be too easy, the precursor alone first goes on depositing at 450 °C in rev-vdW-DF2. Only bare C atoms and chains become graphite, so any other fragments can jam the face, and delay that by over 100 K. Near or below the simulated amounts of Pt*, DFT's layers rebuild the face or react, so their saturation is unsure, and a real face may go on reacting.", "rev-vdW-DF2": 0.0, "r²SCAN+rVV10": 0.0, "optB88-vdW": 0.0, "RPBE": 0.0}, {"member": "PtF6", "note": "PtF4 or PtF5 leaves as fast as its vapour pressure in the model allows at 50 to 75 °C in rev-vdW-DF2; 150 to 225 °C in r²SCAN+rVV10; 100 to 150 °C in optB88-vdW. That rate is an upper bound, and the pressure can be several powers of ten off, so any etching, onset or end of growth there is unsure. Near or below the simulated amounts of Pt* and F*, DFT's layers rebuild the face or react, so their saturation is unsure, and a real face may go on reacting.", "rev-vdW-DF2": 0.0, "r²SCAN+rVV10": 0.0, "optB88-vdW": 0.0, "RPBE": 0.0}], "agreement": {"margin": 25.0, "all methods but RPBE": {"on_each_member's_sign": {"agree": 0, "disagree": 0, "too_close_to_tell": 9}, "on_each_pair's_order": {"agree": 0, "disagree": 0, "too_close_to_tell": 36}}, "all methods": {"on_each_member's_sign": {"agree": 0, "disagree": 0, "too_close_to_tell": 9}, "on_each_pair's_order": {"agree": 0, "disagree": 0, "too_close_to_tell": 36}}, "r²SCAN+rVV10 against rev-vdW-DF2": {"on_each_member's_sign": {"agree": 0, "disagree": 0, "too_close_to_tell": 9}, "on_each_pair's_order": {"agree": 0, "disagree": 0, "too_close_to_tell": 36}, "mean_difference": 0.0, "mean_absolute_difference_as_percent_of_the_mean_size": null, "mean_absolute_difference_in_changes_between_members_as_percent_of_their_mean_size": null}, "optB88-vdW against rev-vdW-DF2": {"on_each_member's_sign": {"agree": 0, "disagree": 0, "too_close_to_tell": 9}, "on_each_pair's_order": {"agree": 0, "disagree": 0, "too_close_to_tell": 36}, "mean_difference": 0.0, "mean_absolute_difference_as_percent_of_the_mean_size": null, "mean_absolute_difference_in_changes_between_members_as_percent_of_their_mean_size": null}, "RPBE against rev-vdW-DF2": {"on_each_member's_sign": {"agree": 0, "disagree": 0, "too_close_to_tell": 9}, "on_each_pair's_order": {"agree": 0, "disagree": 0, "too_close_to_tell": 36}, "mean_difference": 0.0, "mean_absolute_difference_as_percent_of_the_mean_size": null, "mean_absolute_difference_in_changes_between_members_as_percent_of_their_mean_size": null}}}]}